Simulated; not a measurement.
{"material": "amorphous Si₈₆La₁₄ oxynitride with 19% N", "family": "silicate, aluminate and oxynitride glasses", "design": {"Al": 0, "Mg": 0, "Sr": 0, "La": 14, "Y": 0, "Sc": 0, "Ta": 0, "Ti": 0, "nitrogen": 19}, "nominal_atomic_percent": {"Si": 31.13, "La": 5.07, "O": 51.68, "N": 12.12}, "method": "One small cell of this glass, which a learned potential quenched from the melt. r²SCAN in the DFT code relaxed the atoms without spin, in a cell whose volume the potential had set, and HSE06 was run on the result. A gap lies between a cell's highest filled and lowest empty levels at Γ, so tail and defect states count. The formation energy is from the elements' crystals and O₂ and N₂ molecules, with no correction. The quench is many orders of magnitude faster than any real melt's, and the glass has no hydrogen or pores, so a deposited film may be denser or lighter. This composition may crystallise, unmix or lose nitrogen when it is really melted.", "check_against_measurements": "None of these values has been checked against measurements.", "atoms_in_the_cell": {"La": 4, "N": 10, "O": 41, "Si": 25}, "shows_crystalline_order": false, "formation_energy_ev_per_atom": -2.602, "r2scan_gap_ev": 4.008, "hse06_gap_ev": 5.123, "relaxation": {"converged": true, "steps": 11, "energy_change_ev": -0.179, "largest_force_left_ev_per_angstrom": 0.033}, "structure_from_the_learned_potential": {"cubic_cell_side_angstrom": 10.373, "positions_angstrom": {"La": [[6.388, 3.636, 4.445], [9.17, 8.178, 5.351], [5.806, 0.339, 2.325], [3.156, 0.216, 9.816]], "N": [[7.809, 10.159, 6.062], [0.311, 10.287, 9.979], [5.484, 5.838, 3.667], [1.298, 0.399, 7.558], [10.274, 2.582, 1.611], [3.598, 6.728, 1.576], [0.876, 2.887, 6.546], [0.505, 2.688, 9.182], [4.019, 7.324, 5.767], [7.118, 5.461, 8.914]], "O": [[6.407, 7.711, 1.842], [2.842, 1.55, 5.292], [8.532, 6.698, 6.84], [3.994, 9.466, 1.389], [2.347, 1.84, 0.485], [7.928, 3.607, 0.368], [1.208, 5.709, 2.447], [5.429, 9.206, 7.108], [8.506, 2.541, 5.803], [9.254, 4.298, 7.617], [1.499, 8.649, 1.321], [9.608, 6.275, 9.247], [8.95, 1.186, 8.053], [5.936, 5.464, 6.279], [7.975, 3.449, 3.01], [1.626, 6.324, 4.864], [3.51, 1.952, 7.654], [4.611, 2.332, 3.436], [8.656, 7.423, 3.357], [2.095, 1.467, 2.902], [2.485, 3.888, 3.971], [0.701, 7.927, 8.008], [8.229, 6.063, 1.064], [2.021, 4.281, 0.568], [3.091, 8.741, 7.978], [10.33, 10.303, 2.422], [6.369, 1.963, 7.135], [5.573, 10.194, 4.496], [5.005, 3.949, 8.223], [1.676, 6.656, 10.182], [10.293, 4.346, 4.509], [4.823, 6.74, 8.247], [5.148, 1.455, 9.524], [6.596, 7.885, 5.252], [7.728, 1.277, 1.645], [9.049, 8.532, 1.034], [5.782, 5.254, 0.956], [10.313, 1.683, 4.264], [2.856, 8.403, 3.56], [1.276, 5.211, 8.04], [1.628, 8.732, 5.767]], "Si": [[10.06, 2.901, 5.281], [1.148, 2.894, 0.396], [5.294, 6.393, 2.056], [7.908, 1.297, 6.8], [0.471, 1.413, 2.753], [5.709, 5.385, 7.956], [0.051, 9.448, 1.014], [0.769, 6.533, 8.879], [2.572, 7.651, 4.938], [8.108, 7.462, 1.86], [1.596, 9.103, 7.359], [0.041, 1.012, 8.785], [4.383, 7.983, 7.303], [2.174, 5.793, 1.107], [1.299, 5.021, 3.921], [3.047, 2.335, 3.877], [8.596, 5.721, 8.092], [7.247, 5.076, 0.239], [5.501, 6.653, 5.12], [0.406, 3.817, 7.907], [5.08, 2.305, 8.174], [2.142, 1.717, 6.732], [6.311, 9.48, 5.722], [8.488, 2.717, 1.642], [2.97, 8.324, 1.944]]}}, "structure_relaxed_by_dft": {"cubic_cell_side_angstrom": 10.373, "positions_angstrom": {"La": [[6.483, 3.636, 4.203], [9.159, 8.16, 5.32], [5.772, 0.305, 2.392], [3.165, 0.272, 9.806]], "N": [[7.782, 10.182, 6.014], [0.285, 10.297, 10.003], [5.44, 5.859, 3.617], [1.306, 0.358, 7.545], [10.292, 2.601, 1.654], [3.575, 6.728, 1.533], [0.911, 2.87, 6.575], [0.558, 2.637, 9.209], [4.048, 7.328, 5.76], [7.11, 5.396, 8.852]], "O": [[6.377, 7.712, 1.806], [2.888, 1.535, 5.313], [8.556, 6.583, 6.737], [3.964, 9.461, 1.377], [2.385, 1.844, 0.599], [7.967, 3.616, 0.373], [1.195, 5.662, 2.442], [5.449, 9.19, 7.138], [8.503, 2.565, 5.788], [9.287, 4.236, 7.657], [1.447, 8.662, 1.376], [9.556, 6.29, 9.183], [8.975, 1.182, 8.01], [5.945, 5.438, 6.223], [8.187, 3.992, 2.969], [1.704, 6.266, 4.848], [3.512, 1.892, 7.697], [4.59, 2.284, 3.39], [8.628, 7.464, 3.312], [2.067, 1.357, 2.961], [2.47, 3.818, 3.928], [0.707, 7.905, 7.988], [8.216, 6.103, 0.984], [2.024, 4.29, 0.51], [3.108, 8.712, 7.984], [10.234, 10.322, 2.425], [6.382, 1.943, 7.162], [5.476, 10.13, 4.517], [4.966, 3.935, 8.164], [1.556, 6.686, 10.241], [10.336, 4.349, 4.571], [4.839, 6.709, 8.23], [5.181, 1.484, 9.545], [6.594, 7.876, 5.247], [7.588, 1.676, 2.186], [8.98, 8.585, 1.005], [5.795, 5.228, 0.945], [10.305, 1.69, 4.299], [2.876, 8.364, 3.545], [1.286, 5.192, 8.111], [1.64, 8.682, 5.757]], "Si": [[10.078, 2.91, 5.322], [1.183, 2.876, 0.433], [5.276, 6.396, 2.003], [7.904, 1.307, 6.782], [0.453, 1.4, 2.79], [5.702, 5.35, 7.888], [0.009, 9.46, 1.026], [0.734, 6.527, 8.888], [2.602, 7.616, 4.926], [8.079, 7.474, 1.813], [1.63, 9.062, 7.346], [0.04, 0.985, 8.78], [4.398, 7.968, 7.305], [2.146, 5.782, 1.098], [1.321, 4.979, 3.914], [3.044, 2.271, 3.864], [8.592, 5.668, 8.033], [7.255, 5.071, 0.196], [5.508, 6.633, 5.084], [0.446, 3.783, 7.953], [5.097, 2.296, 8.181], [2.171, 1.685, 6.74], [6.289, 9.469, 5.725], [8.539, 2.948, 1.772], [2.94, 8.334, 1.926]]}}, "run_times": ["a learned potential's quench at 7 K/ps in LAMMPS, 4 melts to a run, 4 runs (398 to 400 atoms): 2,864 to 4,769 s each on 4 vCPUs (AMD EPYC, Intel Xeon).", "a learned potential's quench of 6 small cells in LAMMPS (80 atoms): 173 s on 4 vCPUs (Intel Xeon).", "r²SCAN relaxation, 6 runs (80 to 83 atoms): 27 to 111 s each on 16 vCPUs (AMD EPYC, Intel Xeon).", "r²SCAN single point, 6 runs (80 to 83 atoms): 6 to 15 s each on 16 vCPUs (AMD EPYC, Intel Xeon).", "HSE06 single point, 6 runs (80 to 83 atoms): 11 to 17 s each on 16 vCPUs (AMD EPYC)."]}